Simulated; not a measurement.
{"formula": "SrLaRh2O6", "space_group": "Pmn2_1", "property": "Bader charges", "method": {"name": "r²SCAN, with Bader's analysis of the density", "program": "our DFT code", "known_error": "In our tests on over 100 crystals, our DFT code's and VASP's mean charges of an element differed by 0.01 e in the median, and by about 0.3 e at most, in perchlorates, where our DFT code's match a calculation with all the electrons."}, "notes": ["A Bader charge is not an oxidation state: in a salt it's usually smaller, and in an alloy it also counts how the atoms share the space.", "Our own script averages the atoms' charges, and gives any maximum of the density on a bond between two like atoms of a non-metal or metalloid to those atoms.", "Electrons between the atoms, as in an electride, count as an atom's unless the density has a maximum there.", "The remaining notes are on the crystal's structure and ground state.", "Without a U, r²SCAN can turn an insulating oxide or halide with moments into a metal.", "r²SCAN can give a metal moments that are too large, or that the real one lacks, and can choose the wrong order."], "structure": {"cell": {"a": 7.862, "b": 5.659, "c": 5.537}, "sites": [["Sr", "2a", 0, 0.2052, 0], ["La", "2a", 0, 0.7019, 0.4791], ["Rh", "4b", 0.2499, 0.2481, 0.4907], ["O", "2a", 0, 0.2779, 0.5689], ["O", "2a", 0, 0.7691, 0.9036], ["O", "4b", 0.2064, 0.9539, 0.2884], ["O", "4b", 0.2078, 0.4597, 0.1987]], "relaxed_in": "r²SCAN", "starting_structure": "a guess, made by putting other elements into another crystal's structure, and relaxing or resizing it with learned potentials"}, "values": {"mean_charges_e": {"Sr": 1.62, "La": 2.16, "Rh": 1.47, "O": -1.12}, "mean_basin_volumes_Å3": {"Sr": 14.9, "La": 17.2, "Rh": 11.2, "O": 11.4}}, "ground_state": {"method": "r²SCAN", "program": "our DFT code", "energy_above_hull_meV_per_atom": 2, "magnetic_order": "ferromagnetic"}, "run_times": {"this_property": ["Our DFT code, r²SCAN single point with Bader charges (20 atoms, 480 k-points, spin-polarised): 2.0 min on 16 vCPUs (AMD EPYC)."]}}